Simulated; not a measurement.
{"formula": "Ba4Ir3NbO12", "space_group": "R-3m", "property": "elastic stiffness", "method": {"name": "r²SCAN, from the stresses under strains of about 1% with the atoms relaxed, at 0 K", "program": "dft", "known_error": "In our tests of r²SCAN on semiconductors and insulators without moments, the bulk modulus was typically 6% from the measured one (167 crystals), and the shear modulus 4%, mostly too high (57)."}, "notes": ["The constants are the independent ones, in Voigt's notation, with x along a and y in the plane of a and b.", "The first three moduli are a polycrystal's, as Hill's means of Reuss's and Voigt's bounds, and they give the sound speeds and the Debye temperature. The hydrostatic bulk modulus is a single crystal's, in the limit of zero pressure. The minimum conductivity is Cahill's estimate of what vibrations alone would carry in the same solid fully disordered, at high temperature, and isn't the crystal's.", "An elastically stable crystal can still have unstable vibrations.", "The values leave out spin–orbit coupling."], "caution": "The crystal's structure or ground state is in some doubt; see the notes after the results.", "structure": {"cell": {"a": 5.784, "c": 28.605}, "sites": [["Ba", "6c", 0, 0, 0.2143], ["Ba", "6c", 0, 0, 0.3707], ["Ir", "3a", 0, 0, 0], ["Ir", "6c", 0, 0, 0.0877], ["Nb", "3b", 0, 0, 0.5], ["O", "18h", 0.1599, 0.8401, 0.9563], ["O", "18h", 0.1637, 0.8363, 0.5394]], "relaxed_in": "r²SCAN", "starting_structure": "a guess, made by putting other elements into another crystal's structure, and relaxing or resizing it with learned potentials"}, "values": {"bulk_modulus_GPa": 146, "shear_modulus_GPa": 55.4, "young_modulus_GPa": 148, "poisson_ratio": 0.33, "elastically_stable": true, "elastic_constants_GPa": {"C11": 228, "C12": 90.0, "C13": 102, "C33": 279, "C44": 37.7, "C14": 1.1}, "density_g_per_cm3": 8.48, "hydrostatic_bulk_modulus_GPa": 145, "bulk_modulus_bounds_GPa": [145, 147], "shear_modulus_bounds_GPa": [52.6, 58.3], "universal_anisotropy_index": 0.55, "bulk_over_shear_modulus": 2.63, "young_moduli_along_x_y_z_GPa": [176, 176, 214], "linear_compressibilities_along_x_y_z_per_TPa": [2.61, 2.61, 1.68], "longitudinal_sound_speed_km_per_s": 5.09, "transverse_sound_speed_km_per_s": 2.56, "mean_sound_speed_km_per_s": 2.87, "debye_temperature_K": 356, "minimum_lattice_thermal_conductivity_W_per_m_K": 0.99}, "ground_state": {"method": "r²SCAN", "program": "dft", "energy_above_hull_meV_per_atom": 0, "magnetic_order": "none"}, "notes_on_the_results": {"notes": ["The remaining notes are on the crystal's structure and ground state.", "In r²SCAN, a gap as narrow as this crystal's is often half the real one, or less."]}, "run_times": {"this_property": ["r²SCAN relaxation in a fixed cell for the elastic constants, 5 runs (20 atoms, 12×12×12 k-mesh): from 2.3 min (4 steps) to 11 min (6 steps) on 16 vCPUs (AMD EPYC), summing to 38 min.", "r²SCAN single point for the elastic constants (20 atoms, 12×12×12 k-mesh): 43 s on 16 vCPUs (AMD EPYC).", "Together these used 10 vCPU-hours."]}}